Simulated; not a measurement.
{"material": "Cmc2₁ Si₂N₂O(110) on Cmcm DyCl₃(010)", "family": "junctions of semiconductors and insulators", "design": {"substrate": "DyCl3", "film": "Si2N2O", "fit": 1}, "method": "One abrupt interface between two stoichiometric slabs in vacuum, at 0 K, with the film strained to the substrate. Each crystal was relaxed beforehand in r²SCAN+rVV10 in VASP. The learned potential PET-MAD ranked its faces and endings, and with D3 chose the arrangement, and but for a ferromagnet set the film's thinning and inner displacements and each slab's far face, which DFT holds as they are. r²SCAN+rVV10 in our DFT code (PAW, 480 eV, dipole correction) relaxed up to 6 Å on each side of the interface, and the same atoms of each slab alone, for up to three pairs of endings. The values are those of the pair with the highest work of separation less what its two cuts cost in the potential. Band edges are those of the unstrained bulk crystals in HSE06, plus any spin–orbit shift from r²SCAN in VASP, lined up by the atoms' potentials in each slab's middle, and followed to the interface along any field there.", "check_against_measurements": {"summary": "The valence offsets were compared with published measurements on 103 pairs, whatever face was measured, and the conduction offsets on 40, many of them derived from measured gaps. They were 0.91 and 0.93 eV off (root mean square). Half of the valence offsets were within 0.38 eV, but 19 missed by over 1 eV, and the worst by 3.9 eV. Sorted afterwards, those with a face that is said to be made neutral by a partly filled plane, or with a warning of a field, did no better than predicting no change, and those with a gap of over 6 eV were about 1.2 eV off. The work and the dipole are unchecked. About a fifth of the library was added after this comparison: most of its magnets, ordered alloys and semimetals, every crystal of over 24 atoms, and those with Pr, Nd or a noble gas.", "properties": {"valence offset": {"bar": "missed, with a mean error in a change of 0.92 eV, against a bar of 0.35 and 1.76 for predicting no change", "least_change_taken_as_resolved": "0.95 eV"}, "conduction offset": {"bar": "missed, with a mean error in a change of 0.70 eV, against a bar of 0.35 and 1.42 for predicting no change", "least_change_taken_as_resolved": "0.95 eV"}}}, "known_limit": "Where our DFT code holds a lanthanide's 4f shell in the core, it uses pslibrary's PAW files with an added f projector. That projector was set by agreement with VASP, so a repeat in VASP isn't wholly independent.", "warnings": ["The 4f electrons of Dy are held in the core, as for a trivalent atom.", "Nothing tests whether the two crystals would react, or whether this interface could be grown. Other faces, endings or oxygen contents can give very different values."], "caution": "Some of these results are doubtful; see the notes after them.", "substrate": {"formula": "DyCl3", "space_group": "Cmcm", "lattice_lengths_A": [3.777, 11.799, 8.463], "face": "(010)", "cells_in_the_ending": 1, "outer_planes_before_relaxing": "Cl, Cl₂ at 0.7 Å, Dy₂ at 1.9 Å", "hse06_gap_eV": 4.78, "spin_orbit_coupling_included": true, "bare_ionisation_energy_eV": 8.35, "bare_electron_affinity_eV": 3.57}, "film": {"formula": "Si2N2O", "space_group": "Cmc2_1", "lattice_lengths_A": [8.874, 5.489, 4.849], "face": "(110)", "cells_in_the_ending": 1, "outer_planes_before_relaxing": "SiN, O at 0.6 Å, N at 1.2 Å, Si₂ at 1.6 Å", "hse06_gap_eV": 6.65, "spin_orbit_coupling_included": false, "bare_ionisation_energy_eV": 7.71, "bare_electron_affinity_eV": 1.06}, "fit": "4 cells of Si₂N₂O(110) on 3 of DyCl₃(010), with [001] along [10-1], in 95.9 Å² and 256 atoms; the film is strained by −0.8% and −4.4% in the plane and +1.1% along its normal", "values": {"valence_offset_eV": 1.48, "conduction_offset_eV": 3.34, "work_of_separation_J_per_m2": 0.35, "shortest_distance_across_A": 2.24, "interface_dipole_eV": 0.83, "alignment": "staggered (type II), with the lower conduction edge in DyCl₃ and the higher valence edge in Si₂N₂O"}, "standard_errors": {}, "definitions": {"valence_offset_eV": "The film's valence edge less the substrate's.", "conduction_offset_eV": "The film's conduction edge less the substrate's.", "work_of_separation_J_per_m2": "The energy to part the interface into two relaxed slabs, with the film still strained.", "shortest_distance_across_A": "The shortest distance between an atom of the substrate and one of the film.", "interface_dipole_eV": "How far joining raises the film's levels against the substrate's, from where a common vacuum level puts them."}, "search": ["the learned potential PET-MAD, with D3's dispersion, relaxed 32 placings, and has a work of separation of 0.36 J/m² for this one", "DyCl₃ ends, before relaxing and in one cell of its face, in Cl, Cl₂ at 0.7 Å, Dy₂ at 1.9 Å", "Si₂N₂O ends, before relaxing and in one cell of its face, in SiN, O at 0.6 Å, N at 1.2 Å, Si₂ at 1.6 Å", "the potential has no spin, and was given Y in place of Dy"], "other_endings": [], "bonding": "shortest distance across 2.24 Å (Si–Cl, the film's atom first); contacts within 1.17 times their covalent radii and 0.7 Å of both atoms' shortest: Si–Cl 2.1 per nm² at 2.24–2.30 Å, N–Dy 1.0 per nm² at 2.25 Å", "structure": {"cell_A": [[3.777, 8.463, 0.0], [-11.331, 0.0, 0.0], [0.0, 0.0, 53.76]], "symbols": "Cl Cl Cl Dy Dy Cl Cl Cl Cl Cl Cl Dy Dy Cl Cl Cl Cl Cl Cl Dy Dy Cl Cl Cl Cl Cl Cl Dy Dy Cl Cl Cl Cl Cl Cl Dy Dy Cl Cl Cl Cl Cl Cl Dy Dy Cl Cl Cl Cl Cl Cl Dy Dy Cl Cl Cl Cl Cl Cl Dy Dy Cl Cl Cl Cl Cl Cl Dy Dy Cl Cl Cl Cl Cl Cl Dy Dy Cl Cl Cl Cl Cl Cl Dy Dy Cl Cl Cl Cl Cl Cl Dy Dy Cl Cl Cl N Si O N Si Si N O Si N N Si O N Si Si N O Si N N Si O N Si Si N O Si N N Si O N Si Si N O Si N N Si O N Si Si N O Si N N Si O N Si Si N O Si N N Si O N Si Si N O Si N N Si O N Si Si N O Si N N Si O N Si Si N O Si N N Si O N Si Si N O Si N N Si O N Si Si N O Si N N Si O N Si Si N O Si N N Si O N Si Si N O Si N N Si O N Si Si N O Si N N Si O N Si Si N O Si N N Si O N Si Si N O Si N", "substrate_atoms": 96, "positions_from_the_learned_potential_A": [[-5.67, 2.12, 6.59], [-3.78, 7.88, 7.32], [-3.78, 4.81, 7.32], [-7.55, 2.12, 8.43], [-5.67, 6.35, 8.65], [-5.66, 0.56, 9.74], [-5.66, 3.67, 9.74], [-3.78, 6.35, 10.5], [-7.55, 2.12, 12.51], [-5.67, 7.9, 13.23], [-5.67, 4.8, 13.23], [-5.67, 2.12, 14.36], [-7.55, 6.35, 14.52], [-7.55, 0.56, 15.65], [-7.55, 3.67, 15.65], [-5.67, 6.35, 16.38], [-5.67, 2.12, 18.41], [-3.78, 7.9, 19.13], [-3.78, 4.8, 19.13], [-7.55, 2.12, 20.26], [-5.67, 6.35, 20.42], [-5.67, 0.56, 21.55], [-5.67, 3.67, 21.55], [-3.78, 6.35, 22.28], [-7.44, 2.11, 24.3], [-5.68, 8.02, 24.85], [-5.8, 4.92, 25.04], [-5.72, 2.25, 26.24], [-7.68, 6.64, 26.12], [-7.43, 0.5, 27.35], [-7.77, 3.59, 27.65], [-5.87, 6.85, 28.05], [-1.89, 2.12, 6.59], [0.0, 7.88, 7.32], [-0.0, 4.81, 7.32], [-3.78, 2.12, 8.43], [-1.89, 6.35, 8.65], [-1.89, 0.56, 9.74], [-1.89, 3.67, 9.74], [-0.0, 6.35, 10.5], [-3.78, 2.12, 12.51], [-1.89, 7.9, 13.23], [-1.89, 4.8, 13.23], [-1.89, 2.12, 14.36], [-3.78, 6.35, 14.52], [-3.78, 0.56, 15.65], [-3.78, 3.67, 15.65], [-1.89, 6.35, 16.38], [-1.89, 2.12, 18.41], [-0.0, 7.9, 19.13], [-0.0, 4.8, 19.13], [-3.78, 2.12, 20.26], [-1.89, 6.35, 20.42], [-1.89, 0.56, 21.55], [-1.89, 3.67, 21.55], [-0.0, 6.35, 22.28], [-3.53, 2.16, 24.97], [-1.73, 7.94, 25.1], [-2.05, 4.8, 25.07], [-2.05, 2.89, 27.35], [-3.88, 6.51, 26.18], [-3.79, 0.85, 27.96], [-4.4, 4.11, 27.71], [-1.81, 5.94, 27.92], [-9.44, 2.12, 6.59], [-7.55, 7.88, 7.32], [-7.55, 4.81, 7.32], [-0.0, 2.12, 8.43], [1.89, 6.35, 8.65], [-9.44, 0.56, 9.74], [-9.44, 3.67, 9.74], [-7.55, 6.35, 10.5], [0.0, 2.12, 12.51], [1.89, 7.9, 13.23], [1.89, 4.8, 13.23], [-9.44, 2.12, 14.36], [0.0, 6.35, 14.52], [0.0, 0.56, 15.65], [-0.0, 3.67, 15.65], [1.89, 6.35, 16.38], [-9.44, 2.12, 18.41], [-7.55, 7.9, 19.13], [-7.55, 4.8, 19.13], [0.0, 2.12, 20.26], [1.89, 6.35, 20.42], [-9.44, 0.56, 21.55], [-9.44, 3.67, 21.55], [-7.55, 6.35, 22.28], [0.01, 2.28, 24.24], [1.78, 7.87, 24.77], [-9.22, 4.74, 24.88], [-9.53, 2.09, 25.98], [0.12, 6.17, 25.88], [-0.24, 0.78, 27.26], [0.38, 3.83, 27.47], [1.76, 6.57, 27.9], [-7.09, 2.68, 47.17], [-7.37, 1.15, 46.77], [-2.5, 8.46, 46.65], [-8.76, 0.84, 45.91], [-5.5, 7.69, 45.72], [-1.36, 8.41, 45.46], [-9.03, 3.51, 45.19], [-6.55, 2.78, 44.46], [-3.14, 6.67, 44.02], [-2.14, 8.03, 43.98], [-5.05, 1.72, 42.46], [-5.41, 0.07, 42.42], [-8.88, 1.28, 41.92], [-2.9, 8.36, 41.27], [-3.38, 6.77, 40.97], [-7.76, 1.12, 40.76], [-6.9, 2.54, 40.46], [-4.39, 1.8, 39.82], [-5.73, 7.82, 39.31], [-8.5, 0.73, 39.26], [-7.68, 2.9, 37.75], [-8.03, 1.24, 37.7], [-6.77, 0.34, 37.2], [-9.29, 1.07, 36.55], [-5.99, 7.94, 36.25], [-5.65, 0.17, 36.04], [-4.79, 1.6, 35.74], [-7.01, 2.97, 35.1], [-3.61, 6.88, 34.6], [-2.66, 8.27, 34.57], [-5.56, 1.96, 33.03], [-5.88, 0.29, 33.03], [-9.27, 1.55, 32.57], [-7.1, 0.1, 31.83], [-3.89, 6.99, 31.6], [-8.26, 1.3, 31.28], [-7.36, 2.73, 30.98], [-4.87, 2.08, 30.36], [-6.2, 8.13, 30.13], [-9.07, 0.97, 29.87], [-2.37, 0.56, 47.17], [1.13, 7.5, 46.77], [2.22, 6.35, 46.65], [-0.26, 7.19, 45.91], [-0.77, 5.58, 45.72], [-7.97, 6.29, 45.46], [-4.31, 1.4, 45.19], [-1.83, 0.66, 44.46], [1.58, 4.55, 44.02], [2.59, 5.92, 43.98], [3.44, 8.07, 42.46], [-8.24, 6.42, 42.42], [-0.38, 7.63, 41.92], [1.82, 6.25, 41.27], [1.34, 4.66, 40.97], [0.74, 7.47, 40.76], [-2.18, 0.43, 40.46], [-7.23, 8.15, 39.82], [-1.0, 5.71, 39.31], [-0.0, 7.07, 39.26], [-2.96, 0.78, 37.75], [0.47, 7.58, 37.7], [1.72, 6.69, 37.2], [-0.79, 7.42, 36.55], [-1.27, 5.83, 36.25], [2.85, 6.52, 36.04], [-7.62, 7.94, 35.74], [-2.29, 0.86, 35.1], [1.1, 4.76, 34.58], [2.06, 6.15, 34.57], [2.95, 8.28, 33.03], [2.6, 6.62, 33.02], [-0.74, 7.9, 32.8], [1.35, 6.44, 31.85], [0.84, 4.87, 31.49], [0.22, 7.7, 31.48], [-2.66, 0.64, 31.12], [3.54, 8.25, 30.34], [-1.55, 6.16, 30.18], [-0.71, 7.51, 30.14], [-5.2, 6.91, 47.17], [-5.48, 5.39, 46.77], [-4.39, 4.23, 46.65], [-6.87, 5.07, 45.91], [-7.38, 3.46, 45.72], [-3.25, 4.18, 45.46], [-7.14, 7.74, 45.19], [-4.66, 7.01, 44.46], [-5.03, 2.43, 44.02], [-4.02, 3.8, 43.98], [-3.17, 5.96, 42.46], [-3.52, 4.3, 42.42], [-6.99, 5.51, 41.92], [-4.78, 4.13, 41.27], [-5.27, 2.54, 40.97], [-5.87, 5.35, 40.76], [-5.01, 6.77, 40.46], [-2.51, 6.03, 39.82], [-7.61, 3.59, 39.31], [-6.61, 4.96, 39.26], [-5.79, 7.13, 37.75], [-6.14, 5.47, 37.7], [-4.89, 4.57, 37.2], [-7.4, 5.3, 36.55], [-7.88, 3.71, 36.25], [-3.76, 4.41, 36.04], [-2.9, 5.83, 35.74], [-5.12, 7.2, 35.1], [-5.5, 2.65, 34.58], [-4.44, 3.98, 34.53], [-3.6, 6.15, 33.06], [-3.95, 4.49, 32.95], [-7.42, 5.72, 32.73], [-5.27, 4.37, 31.87], [-5.75, 2.79, 31.54], [-6.42, 5.58, 31.44], [-5.54, 7.03, 31.22], [-3.14, 6.13, 30.42], [-8.06, 3.98, 30.12], [-7.23, 5.34, 30.03], [-0.48, 4.79, 47.17], [-0.76, 3.27, 46.77], [0.33, 2.11, 46.65], [-2.15, 2.96, 45.91], [-2.66, 1.35, 45.72], [-9.86, 2.06, 45.46], [-2.42, 5.63, 45.19], [0.06, 4.89, 44.46], [-0.31, 0.32, 44.02], [0.7, 1.69, 43.98], [1.56, 3.84, 42.46], [-10.13, 2.19, 42.42], [-2.27, 3.4, 41.92], [-0.06, 2.02, 41.27], [-0.54, 0.42, 40.97], [-1.15, 3.24, 40.76], [-0.29, 4.66, 40.46], [-9.12, 3.92, 39.82], [-2.89, 1.48, 39.31], [-1.89, 2.84, 39.26], [-1.07, 5.01, 37.75], [-1.42, 3.35, 37.7], [-0.17, 2.45, 37.2], [-2.68, 3.19, 36.55], [-3.16, 1.59, 36.25], [0.96, 2.29, 36.04], [-9.51, 3.71, 35.74], [-0.4, 5.09, 35.1], [-0.78, 0.53, 34.59], [0.22, 1.9, 34.54], [1.02, 4.07, 33.01], [0.74, 2.39, 32.97], [-2.76, 3.6, 32.29], [-0.48, 2.21, 31.77], [-1.01, 0.61, 31.53], [-1.61, 3.36, 31.13], [-0.78, 4.83, 30.88], [1.68, 4.03, 30.35], [-3.38, 1.65, 29.99], [-2.25, 2.83, 29.61]], "relaxed_positions_A": [[-5.67, 2.12, 6.59], [-3.78, 7.88, 7.32], [-3.78, 4.81, 7.32], [-7.55, 2.12, 8.43], [-5.67, 6.35, 8.65], [-5.66, 0.56, 9.74], [-5.66, 3.67, 9.74], [-3.78, 6.35, 10.5], [-7.55, 2.12, 12.51], [-5.67, 7.9, 13.23], [-5.67, 4.8, 13.23], [-5.67, 2.12, 14.36], [-7.55, 6.35, 14.52], [-7.55, 0.56, 15.65], [-7.55, 3.67, 15.65], [-5.67, 6.35, 16.38], [-5.67, 2.12, 18.41], [-3.78, 7.9, 19.13], [-3.78, 4.8, 19.13], [-7.55, 2.12, 20.26], [-5.67, 6.35, 20.42], [-5.67, 0.56, 21.55], [-5.67, 3.67, 21.55], [-3.78, 6.35, 22.28], [-7.44, 2.1, 24.24], [-5.69, 8.0, 24.85], [-5.74, 4.91, 24.97], [-5.72, 2.25, 26.2], [-7.67, 6.54, 26.13], [-7.45, 0.54, 27.34], [-7.71, 3.68, 27.43], [-5.85, 6.82, 28.04], [-1.89, 2.12, 6.59], [0.0, 7.88, 7.32], [-0.0, 4.81, 7.32], [-3.78, 2.12, 8.43], [-1.89, 6.35, 8.65], [-1.89, 0.56, 9.74], [-1.89, 3.67, 9.74], [-0.0, 6.35, 10.5], [-3.78, 2.12, 12.51], [-1.89, 7.9, 13.23], [-1.89, 4.8, 13.23], [-1.89, 2.12, 14.36], [-3.78, 6.35, 14.52], [-3.78, 0.56, 15.65], [-3.78, 3.67, 15.65], [-1.89, 6.35, 16.38], [-1.89, 2.12, 18.41], [0.0, 7.9, 19.13], [0.0, 4.8, 19.13], [-3.78, 2.12, 20.26], [-1.89, 6.35, 20.42], [-1.89, 0.56, 21.55], [-1.89, 3.67, 21.55], [0.0, 6.35, 22.28], [-3.49, 2.16, 24.98], [-1.72, 7.96, 25.12], [-2.02, 4.81, 25.07], [-2.04, 2.88, 27.4], [-3.87, 6.52, 26.19], [-3.79, 0.86, 27.96], [-4.39, 4.1, 27.69], [-1.82, 5.93, 27.93], [-9.44, 2.12, 6.59], [-7.55, 7.88, 7.32], [-7.55, 4.81, 7.32], [-0.0, 2.12, 8.43], [1.89, 6.35, 8.65], [-9.44, 0.56, 9.74], [-9.44, 3.67, 9.74], [-7.55, 6.35, 10.5], [0.0, 2.12, 12.51], [1.89, 7.9, 13.23], [1.89, 4.8, 13.23], [-9.44, 2.12, 14.36], [0.0, 6.35, 14.52], [0.0, 0.56, 15.65], [0.0, 3.67, 15.65], [1.89, 6.35, 16.38], [-9.44, 2.12, 18.41], [-7.55, 7.9, 19.13], [-7.55, 4.8, 19.13], [0.0, 2.12, 20.26], [1.89, 6.35, 20.42], [-9.44, 0.56, 21.55], [-9.44, 3.67, 21.55], [-7.55, 6.35, 22.28], [0.03, 2.26, 24.17], [1.81, 7.84, 24.8], [-9.28, 4.73, 24.83], [-9.53, 2.1, 25.95], [0.13, 6.18, 25.93], [-0.23, 0.77, 27.23], [0.4, 3.82, 27.48], [1.78, 6.56, 27.93], [-7.11, 2.67, 47.21], [-7.39, 1.15, 46.8], [-2.52, 8.45, 46.69], [-8.78, 0.83, 45.94], [-5.52, 7.68, 45.76], [-1.38, 8.4, 45.49], [-9.05, 3.5, 45.23], [-6.58, 2.77, 44.5], [-3.17, 6.66, 44.06], [-2.16, 8.03, 44.01], [-5.08, 1.72, 42.5], [-5.43, 0.06, 42.45], [-8.91, 1.27, 41.96], [-2.92, 8.36, 41.31], [-3.4, 6.76, 41.0], [-7.78, 1.11, 40.8], [-6.92, 2.53, 40.49], [-4.42, 1.79, 39.85], [-5.75, 7.82, 39.34], [-8.52, 0.72, 39.3], [-7.71, 2.89, 37.78], [-8.05, 1.23, 37.74], [-6.8, 0.33, 37.23], [-9.31, 1.06, 36.59], [-6.01, 7.93, 36.28], [-5.67, 0.17, 36.08], [-4.81, 1.59, 35.77], [-7.03, 2.96, 35.13], [-3.64, 6.87, 34.64], [-2.68, 8.27, 34.6], [-5.57, 1.95, 33.06], [-5.9, 0.28, 33.06], [-9.29, 1.54, 32.59], [-7.11, 0.09, 31.85], [-3.9, 6.98, 31.63], [-8.27, 1.29, 31.31], [-7.37, 2.72, 31.04], [-4.9, 2.06, 30.38], [-6.21, 8.15, 30.17], [-9.07, 0.98, 29.88], [-2.39, 0.55, 47.21], [1.11, 7.49, 46.8], [2.2, 6.34, 46.69], [-0.28, 7.18, 45.94], [-0.8, 5.57, 45.76], [-7.99, 6.28, 45.49], [-4.33, 1.39, 45.23], [-1.85, 0.65, 44.5], [1.56, 4.54, 44.06], [2.56, 5.91, 44.01], [3.42, 8.06, 42.5], [-8.27, 6.41, 42.45], [-0.41, 7.62, 41.96], [1.8, 6.24, 41.31], [1.32, 4.65, 41.0], [0.72, 7.46, 40.8], [-2.2, 0.42, 40.49], [-7.25, 8.14, 39.85], [-1.03, 5.7, 39.34], [-0.03, 7.07, 39.3], [-2.98, 0.77, 37.78], [0.45, 7.58, 37.74], [1.7, 6.68, 37.23], [-0.81, 7.41, 36.59], [-1.29, 5.82, 36.28], [2.82, 6.51, 36.08], [-7.64, 7.94, 35.77], [-2.31, 0.85, 35.13], [1.07, 4.75, 34.62], [2.05, 6.14, 34.6], [2.94, 8.28, 33.06], [2.58, 6.61, 33.05], [-0.76, 7.89, 32.81], [1.34, 6.44, 31.86], [0.81, 4.86, 31.54], [0.2, 7.69, 31.49], [-2.68, 0.64, 31.13], [3.53, 8.26, 30.36], [-1.56, 6.16, 30.2], [-0.7, 7.5, 30.13], [-5.22, 6.9, 47.21], [-5.5, 5.38, 46.8], [-4.41, 4.22, 46.69], [-6.89, 5.06, 45.94], [-7.41, 3.45, 45.76], [-3.27, 4.17, 45.49], [-7.17, 7.73, 45.23], [-4.69, 7.0, 44.5], [-5.05, 2.43, 44.06], [-4.05, 3.79, 44.01], [-3.19, 5.95, 42.5], [-3.54, 4.29, 42.45], [-7.02, 5.51, 41.96], [-4.81, 4.12, 41.31], [-5.29, 2.53, 41.0], [-5.89, 5.34, 40.8], [-5.03, 6.76, 40.49], [-2.53, 6.03, 39.85], [-7.64, 3.58, 39.34], [-6.64, 4.95, 39.3], [-5.82, 7.12, 37.78], [-6.16, 5.46, 37.74], [-4.91, 4.56, 37.23], [-7.42, 5.29, 36.59], [-7.9, 3.7, 36.28], [-3.79, 4.4, 36.08], [-2.92, 5.82, 35.77], [-5.14, 7.2, 35.13], [-5.52, 2.65, 34.62], [-4.47, 3.98, 34.55], [-3.62, 6.14, 33.09], [-3.97, 4.48, 32.98], [-7.45, 5.71, 32.71], [-5.28, 4.36, 31.88], [-5.75, 2.77, 31.57], [-6.42, 5.57, 31.44], [-5.55, 7.02, 31.22], [-3.15, 6.13, 30.43], [-8.1, 3.99, 30.25], [-7.23, 5.31, 30.02], [-0.5, 4.79, 47.21], [-0.78, 3.26, 46.8], [0.31, 2.11, 46.69], [-2.17, 2.95, 45.94], [-2.68, 1.34, 45.76], [-9.88, 2.05, 45.49], [-2.45, 5.62, 45.23], [0.03, 4.88, 44.5], [-0.33, 0.31, 44.06], [0.67, 1.68, 44.01], [1.53, 3.83, 42.5], [-10.15, 2.18, 42.45], [-2.3, 3.39, 41.96], [-0.09, 2.01, 41.31], [-0.57, 0.42, 41.0], [-1.17, 3.23, 40.8], [-0.31, 4.65, 40.49], [-9.14, 3.91, 39.85], [-2.91, 1.47, 39.34], [-1.92, 2.83, 39.3], [-1.1, 5.0, 37.78], [-1.44, 3.34, 37.74], [-0.19, 2.44, 37.23], [-2.7, 3.18, 36.59], [-3.18, 1.59, 36.28], [0.94, 2.28, 36.08], [-9.53, 3.7, 35.77], [-0.42, 5.08, 35.13], [-0.8, 0.53, 34.63], [0.2, 1.89, 34.57], [1.0, 4.06, 33.05], [0.72, 2.38, 33.0], [-2.77, 3.58, 32.32], [-0.5, 2.2, 31.79], [-1.03, 0.61, 31.56], [-1.63, 3.35, 31.17], [-0.8, 4.83, 30.91], [1.64, 4.02, 30.39], [-3.4, 1.64, 30.01], [-2.27, 2.84, 29.63]], "largest_force_eV_per_A": 0.055}, "notes_on_the_results": {"warnings": ["The interface has rearranged, moving an atom of Dy in DyCl₃ by 1.5 Å. The work includes that, and another search could end elsewhere."]}, "run_times": ["structure search with the learned potential PET-MAD and D3 (256 atoms): 850 s on 16 vCPUs (AMD EPYC).", "r²SCAN+rVV10 potentials and edges of a bulk crystal in our DFT code, 2 runs (8 to 10 atoms): 7 to 12 s each on 16 vCPUs (AMD EPYC).", "HSE06 band edges of a bulk crystal in our DFT code (8 atoms): 21 s on 16 vCPUs (AMD EPYC).", "HSE06 band edges of a bulk crystal in our DFT code (10 atoms): 7 s on 16 vCPUs (AMD EPYC).", "r²SCAN+rVV10 relaxation of a slab in our DFT code, 3 runs (96 to 256 atoms): 36 to 602 s each on 16 vCPUs (AMD EPYC).", "r²SCAN+rVV10 single point of a slab in our DFT code, 3 runs (96 to 256 atoms): 39 to 258 s each on 16 vCPUs (AMD EPYC, Intel Xeon)."]}